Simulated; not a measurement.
{"formula": "Ti3Mn2Si3", "space_group": "Cmcm", "property": "altermagnetism and spin splitting", "method": {"name": "r²SCAN", "program": "dft", "known_error": "Its classing of a given order agreed with a second analysis for all 137 antiferromagnets in our tests, so it is as sure as the calculated order and structure."}, "notes": ["These values belong to the calculated collinear order, which may well not be the real one, and another order would have others.", "The remaining notes are on the crystal's structure and ground state.", "r²SCAN can give a metal moments that are too large, or that the real one lacks, and can choose the wrong order."], "values": {"is_altermagnet": false, "largest_spin_moment_within_a_sphere_μB": 2.52, "best_other_order_less_best_altermagnet_meV_per_magnetic_atom": -56}, "structure": {"cell": {"a": 3.61, "b": 10.262, "c": 12.442}, "sites": [["Ti", "4c", 0, 0.1496, 0.25], ["Ti", "8f", 0, 0.4317, 0.1154], ["Mn", "8f", 0, 0.2716, 0.5841], ["Si", "4c", 0, 0.8501, 0.25], ["Si", "8f", 0, 0.0985, 0.0441]], "relaxed_in": "r²SCAN", "starting_structure": "a guess, made by putting other elements into a known structure and scaling its cell"}, "ground_state": {"method": "r²SCAN", "program": "dft", "energy_above_hull_meV_per_atom": 86, "magnetic_order": "antiferromagnetic"}, "notes_on_the_results": {"notes": ["In the calculated order, spins are parallel out to 4.13 Å, and opposed in all of the Mn–Mn pairs at 5.13 Å and in all at 5.44 Å. The real crystal's pattern can be another.", "It isn't an altermagnet, since a translation takes one spin's atoms to the other's, which makes the two spins' bands the same at every k-point. Of the orders that were searched, the best altermagnet lies 56 meV per Mn higher. That compares the best order of each sort on the structure and k-points of the search's rougher runs, and so leaves out what each gains by relaxing."]}}